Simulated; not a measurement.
{"formula": "Fr2CaSnCl6", "space_group": "Fm-3m", "property": "orbital make-up of the electronic states", "method": {"name": "r²SCAN+rVV10, with Löwdin's projections of the states", "program": "our DFT code", "known_error": "In our tests on 61 crystals, our DFT code and VASP agreed within 0.05 eV on a centre and 1 point on a share nine times in ten, but another choice of orbitals often changes a share by 10 to 60% of itself, and typically moves a centre by 0.1 eV, or by 0.3 for an early metal's d and 0.7 for a metal's p."}, "notes": ["Our DFT code projects the states on free atoms' orbitals, made orthogonal by Löwdin's method, and our own script averages over energy, so counts and shares are approximate.", "A shell's centre is the mean energy of the middle 80% of its filled states, over all its element's atoms, and its marks are the means around their 10% and 90% points. Its count includes its share of the bonds, so a formally empty shell has one too.", "Energies are from the valence-band top, and states are counted down to −17 eV. A shell may have gaps between its marks, so its centre is a mean and needn't be a level. Weight in a distant band can pull a mark far out, and the centre too.", "The shares of the highest filled and the lowest empty state are means over any states that are degenerate with them. Those within 0.3 eV can differ, since a flatter band nearby can outweigh that state.", "The rest of the states lies in shells that aren't named, such as most elements' outer s, or in no orbital, as between the atoms. Most metals' empty p shells aren't projected on, so their neighbours' counts and shares take in part of that weight.", "The empty d shell of Ca is projected on for the shares, and not for the counts.", "The d shell of Ca is wide enough to take in part of the neighbours' states, so its weight in the filled states can be too high.", "These states are calculated without spin–orbit coupling, which would split Sn 5p.", "The remaining notes are on the crystal's structure and ground state.", "Nearly all the compounds of Fr from which the hull is built are copies of like elements' compounds, so a missing competing phase is likelier than usual.", "The gap of a halide in r²SCAN+rVV10 is typically 25 to 35% too narrow, by our tests.", "With spin–orbit coupling a gap in r²SCAN+rVV10 is usually too narrow, so it needn't be nearer the real one than the gap without."], "structure": {"cell": {"a": 10.956}, "sites": [["Fr", "8c", 0.25, 0.25, 0.25], ["Ca", "4a", 0, 0, 0], ["Sn", "4b", 0.5, 0.5, 0.5], ["Cl", "24e", 0.2455, 0, 0]], "relaxed_in": "r²SCAN+rVV10", "starting_structure": "a guess, made by putting other elements into another crystal's structure, with its cell estimated from like compounds, by learned potentials and a fit to DFT's volumes"}, "values": {"filled_shells": {"Sn 5s": {"electrons_per_atom": 1.9, "centre_eV": -4.23, "lower_mark_eV": -7.7, "upper_mark_eV": -0.1}, "Sn 5p": {"electrons_per_atom": 1.3, "centre_eV": null, "lower_mark_eV": null, "upper_mark_eV": -3.3}, "Cl 3p": {"electrons_per_atom": 5.7, "centre_eV": -2.41, "lower_mark_eV": -3.8, "upper_mark_eV": -1.7}}, "shares_within_0.3_eV_of_the_valence_band_top_percent": {"Cl 3p": 56, "Sn 5s": 35, "Ca 3d": 4, "the rest": 4}, "shares_within_0.3_eV_of_the_conduction_band_bottom_percent": {"Sn 5p": 61, "Ca 3d": 8, "Cl 3p": 8, "the rest": 22}, "shares_of_the_highest_filled_state_percent": {"Cl 3p": 60, "Sn 5s": 36, "the rest": 3}, "shares_of_the_lowest_empty_state_percent": {"Sn 5p": 61, "Ca 3d": 9, "Cl 3p": 5, "the rest": 26}}, "ground_state": {"method": "r²SCAN+rVV10", "program": "our DFT code", "energy_above_hull_meV_per_atom": 21, "magnetic_order": "none"}, "notes_on_the_results": {"notes": ["Part of Sn 5p lies far down, among the s bands, which pull its lower mark down to −14.7 eV, and can pull its centre too, which comes out at −5.59 eV, so neither is given as a value."]}, "run_times": {"this_property": ["Our DFT code, r²SCAN+rVV10 single point with density of states, 2 runs (10 atoms, 4×4×4 k-mesh, 9×9×9 k-mesh for the density of states): 7 to 16 s each on 16 vCPUs.", "Of these, the runs added for the analysis of the shells (methods run: r²SCAN+rVV10) used 4.3 vCPU-minutes.", "Of these, the runs added for the analysis of the band edges (methods run: r²SCAN+rVV10) used 1.9 vCPU-minutes.", "A calculation may also rest on runs that weren't added for it."]}}